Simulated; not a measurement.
{"material": "amorphous La₄₀Si₃₅Al₂₅ oxide", "family": "silicate, aluminate and oxynitride glasses", "design": {"Al": 25, "Mg": 0, "Sr": 0, "La": 40, "Y": 0, "Sc": 0, "Ta": 0, "Ti": 0, "nitrogen": 0}, "nominal_atomic_percent": {"La": 14.95, "Si": 13.08, "Al": 9.35, "O": 62.62}, "method": "One small cell of this glass, which a learned potential quenched from the melt. r²SCAN in the DFT code relaxed the atoms without spin, in a cell whose volume the potential had set, and HSE06 was run on the result. A gap lies between a cell's highest filled and lowest empty levels at Γ, so tail and defect states count. The formation energy is from the elements' crystals and O₂ and N₂ molecules, with no correction. The quench is many orders of magnitude faster than any real melt's, and the glass has no hydrogen or pores, so a deposited film may be denser or lighter. This composition may crystallise or unmix when it is really melted.", "check_against_measurements": "None of these values has been checked against measurements.", "atoms_in_the_cell": {"Al": 8, "La": 12, "O": 50, "Si": 10}, "shows_crystalline_order": false, "formation_energy_ev_per_atom": -3.336, "r2scan_gap_ev": 4.586, "hse06_gap_ev": 5.674, "relaxation": {"converged": true, "steps": 15, "energy_change_ev": -0.155, "largest_force_left_ev_per_angstrom": 0.009}, "structure_from_the_learned_potential": {"cubic_cell_side_angstrom": 10.475, "positions_angstrom": {"Al": [[5.458, 8.66, 1.207], [4.398, 9.917, 6.655], [7.162, 4.262, 4.902], [3.859, 7.473, 3.054], [10.058, 8.758, 8.37], [6.124, 9.278, 4.313], [3.512, 3.462, 1.996], [8.183, 3.478, 1.904]], "La": [[0.973, 1.503, 9.072], [7.228, 7.144, 6.661], [9.094, 0.225, 3.788], [2.757, 0.175, 2.393], [7.451, 10.315, 9.22], [5.515, 2.858, 7.695], [8.437, 6.781, 2.724], [2.029, 6.945, 0.256], [2.291, 6.802, 6.853], [9.709, 5.082, 9.094], [6.2, 5.885, 10.378], [1.771, 2.694, 5.166]], "O": [[5.623, 8.28, 9.761], [9.876, 2.881, 7.91], [3.679, 6.621, 4.55], [7.766, 4.415, 3.299], [1.098, 0.11, 4.537], [5.896, 2.993, 4.985], [4.907, 8.907, 3.06], [1.742, 0.969, 6.885], [7.579, 1.47, 7.556], [2.257, 8.189, 2.807], [10.138, 8.775, 2.933], [6.092, 10.374, 0.979], [0.573, 9.008, 6.894], [7.896, 3.75, 6.419], [6.307, 0.54, 4.122], [5.879, 5.483, 5.213], [0.063, 5.977, 6.947], [3.069, 2.786, 8.81], [8.204, 4.785, 0.704], [0.182, 7.424, 9.363], [9.859, 10.285, 9.25], [2.05, 5.323, 8.92], [4.185, 4.423, 3.275], [2.924, 9.248, 5.992], [4.54, 10.15, 8.373], [7.004, 2.232, 1.716], [3.415, 4.414, 5.888], [0.419, 6.493, 2.039], [3.762, 1.611, 3.966], [7.716, 8.638, 4.197], [9.389, 1.63, 5.564], [0.455, 3.398, 0.13], [3.627, 9.383, 0.423], [1.861, 2.942, 2.502], [5.604, 8.875, 5.955], [8.364, 8.646, 7.878], [4.365, 7.026, 1.438], [3.139, 7.93, 8.75], [9.645, 2.485, 2.291], [8.646, 6.019, 5.094], [4.349, 1.987, 1.415], [0.643, 6.968, 4.655], [6.042, 1.884, 9.774], [1.047, 1.029, 1.065], [4.684, 4.823, 8.833], [4.762, 1.09, 6.21], [7.528, 5.857, 8.56], [0.329, 4.348, 4.866], [3.31, 4.473, 0.558], [6.959, 7.686, 1.377]], "Si": [[0.596, 2.555, 1.498], [3.223, 4.282, 9.391], [4.334, 5.113, 4.734], [4.177, 8.973, 9.407], [10.218, 5.73, 5.387], [1.493, 10.066, 6.047], [8.731, 2.393, 6.835], [5.21, 1.584, 4.699], [5.837, 1.529, 0.875], [0.76, 7.633, 3.15]]}}, "structure_relaxed_by_dft": {"cubic_cell_side_angstrom": 10.475, "positions_angstrom": {"Al": [[5.59, 8.621, 1.257], [4.378, 9.885, 6.66], [7.084, 4.196, 4.919], [3.881, 7.495, 3.051], [10.044, 8.773, 8.332], [6.134, 9.281, 4.356], [3.515, 3.49, 1.982], [8.191, 3.486, 1.971]], "La": [[0.991, 1.495, 9.084], [7.211, 7.084, 6.697], [9.086, 0.17, 3.843], [2.761, 0.189, 2.331], [7.469, 10.319, 9.193], [5.444, 2.77, 7.731], [8.498, 6.737, 2.743], [2.067, 7.006, 0.218], [2.288, 6.791, 6.844], [9.736, 5.064, 9.139], [6.209, 5.817, 10.426], [1.638, 2.704, 5.132]], "O": [[5.613, 8.368, 9.861], [9.854, 2.875, 7.933], [3.708, 6.641, 4.544], [7.74, 4.429, 3.353], [1.089, 0.121, 4.513], [5.835, 2.954, 5.021], [4.967, 8.896, 3.069], [1.699, 0.991, 6.863], [7.571, 1.469, 7.526], [2.285, 8.229, 2.817], [10.148, 8.74, 2.968], [6.02, 10.39, 1.014], [0.521, 9.041, 6.836], [7.898, 3.776, 6.419], [6.298, 0.536, 4.157], [5.842, 5.453, 5.249], [0.131, 5.876, 6.925], [3.101, 2.786, 8.845], [8.251, 4.791, 0.768], [0.256, 7.453, 9.281], [9.841, 10.294, 9.225], [2.068, 5.315, 8.926], [4.224, 4.452, 3.24], [2.892, 9.246, 5.992], [4.549, 10.177, 8.372], [6.994, 2.252, 1.755], [3.33, 4.434, 5.832], [0.493, 6.51, 2.009], [3.738, 1.596, 3.941], [7.727, 8.672, 4.188], [9.407, 1.668, 5.564], [0.455, 3.383, 0.139], [3.325, 9.416, 0.253], [1.867, 2.958, 2.486], [5.595, 8.836, 5.978], [8.346, 8.611, 7.877], [4.384, 7.106, 1.418], [3.315, 7.841, 8.65], [9.658, 2.505, 2.34], [8.682, 6.145, 5.126], [4.336, 2.013, 1.38], [0.719, 6.931, 4.645], [6.098, 1.911, 9.812], [0.999, 1.017, 1.097], [4.709, 4.809, 8.793], [4.699, 1.057, 6.201], [7.581, 5.851, 8.641], [0.202, 4.346, 4.74], [3.374, 4.515, 0.543], [7.044, 7.632, 1.38]], "Si": [[0.583, 2.552, 1.515], [3.258, 4.295, 9.382], [4.306, 5.112, 4.717], [4.169, 8.992, 9.399], [10.222, 5.729, 5.368], [1.478, 10.09, 6.031], [8.722, 2.413, 6.834], [5.16, 1.552, 4.705], [5.834, 1.546, 0.899], [0.808, 7.622, 3.148]]}}, "run_times": ["a learned potential's quench at 7 K/ps in LAMMPS, 4 melts to a run, 4 runs (399 to 401 atoms): 2,427 to 2,441 s each on 4 vCPUs (AMD EPYC).", "a learned potential's quench of 6 small cells in LAMMPS (80 atoms): 325 s on 4 vCPUs (AMD EPYC).", "r²SCAN relaxation, 6 runs (80 to 83 atoms): 34 to 70 s each on 16 vCPUs (AMD EPYC, Intel Xeon).", "r²SCAN single point, 6 runs (80 to 83 atoms): 8 to 20 s each on 16 vCPUs (Intel Xeon).", "HSE06 single point, 6 runs (80 to 83 atoms): 17 to 44 s each on 16 vCPUs (Intel Xeon)."]}